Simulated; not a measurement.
{"property": "nucleation of a metal on a surface: a small cluster, flat against heaped", "metal": "In", "atoms": 5, "substrate": "Si(100)-(2×1), with one H on each dimer atom", "series": ["In clusters on Si(100)-(2×1), with one H on each dimer atom, by the number of atoms", "Clusters of 5 atoms on Si(100)-(2×1), with one H on each dimer atom, by the metal", "Clusters of 5 In atoms, by the substrate"], "slab": "The slab was cut from the bulk crystal, with 7 atomic layers and an H-capped back. The lowest 2 layers and their H are held. Its cell has 80 atoms. This is the flat monohydride, whereas a wafer that was last cleaned in HF is rougher and richer in H.", "method": "Plane-wave PAW DFT, with a dipole correction, a 2×2 k-mesh shifted off Γ and 0.03 eV of Gaussian smearing, from which the energies are extrapolated to none. r²SCAN+rVV10 (cutoff 510 eV) chose the structures. PBEsol (510 eV) and rev-vdW-DF2 (510 eV) relaxed those again wherever they give a value, with no wider search. All are on r²SCAN+rVV10's lattice. In the DFT code each final energy had a search for lower electronic states with collinear spins, which doesn't try every magnetic order. There is no spin–orbit, zero-point or thermal term, and no vibrations were calculated. The free atom is in each method's lowest state, which needn't be the real atom's.", "search": "The learned potentials PET-MAD-S v1.6.0 and PET-OMat-S v1.0.0 (with D3) and a third one relaxed 470 random, grown and altered starts, and any that split or came within 4.3 Å of its periodic image was dropped. r²SCAN+rVV10 at 450 eV on a 1×1 k-mesh shifted off Γ began to relax 22 of their low structures, and went on with 8, of which 4 had the full settings. A potential also chose some of the relaxations' steps, but every structure here ends on DFT's own forces (at most 0.06 eV/Å, or 0.08 in the other relaxed methods).", "definitions": "A cluster is heaped if an atom sits on top of others, or stands over 1.2 Å above one and clearly further from the slab, so an upright one counts. Any other is called flat, and can be tilted, puckered or even three-dimensional. Either may be a saddle. One under which a bond of the slab has parted counts apart, as reacted. Reactions, alloying and defects weren't searched for. But for their difference, the energies are of the lower of flat and heaped, and a positive binding is a gain.", "known_errors": "This method missed our own marks against measurements. In r²SCAN+rVV10, dimers' binding on metals had a median error of 47% (0.09 eV; always guessing the measured median gives 34%), too strong in 6 of 14, with the right sign in 10 of 11 changes over 0.1 eV. Lone atoms' binding, nearly all on metals, had a median error of 26% (0.53 eV; always guessing the measured median gives 15%), too strong in 21 of 26, with the right sign in 48 of 62 changes over 0.1 eV. Whether the flat cluster of six is the lower gave the observed wetting in 50 of 59 pairs, and wrongly said 'wets' in 9 and 'does not wet' in 0, while guessing that metals alone are wetted gets 50. No nitride, silica or passivated face was among these. A search of twice the effort from another seed, on 25 random pairs of this sort, ended over 0.1 eV lower for 8 of 129 structures and as much higher for 1 (by at most 1.2 eV, or 11% of that one's binding against free atoms). It found 6 forms that the first hadn't, and missed 3. With a denser mesh (and a metal one layer thicker) or a wider sheet, the binding per atom of 12 clusters of four against free atoms moved by at most 0.09 eV (2%). Heaped less flat moved by at most 0.11 eV (10% of its mean size), but for one case whose new search missed the lowest heap, by 2.0 eV.", "doubts": ["Some of these results are doubtful; see the notes after them."], "note": "Its flat form's atoms differ in height by 1.1 Å, so that form isn't a level layer.", "energies_eV": {"heaped less flat, for the whole cluster (positive if flat is lower)": {"r²SCAN+rVV10": -0.07, "PBEsol": 0.14}, "binding per atom, against lone adatoms": {"r²SCAN+rVV10": 0.54, "PBEsol": 0.34, "rev-vdW-DF2": 0.44}, "binding of the last atom, against a lone adatom": {"r²SCAN+rVV10": 0.69, "PBEsol": 0.46, "rev-vdW-DF2": 0.55}, "binding per atom, against free atoms": {"r²SCAN+rVV10": 1.63, "PBEsol": 1.78, "rev-vdW-DF2": 1.54}, "binding against two clusters, of 3 and 2 atoms": {"r²SCAN+rVV10": 0.89, "PBEsol": 0.81, "rev-vdW-DF2": 0.77}}, "agreement_on_the_sign": {"heaped less flat, for the whole cluster (positive if flat is lower)": "the methods disagree", "binding per atom, against lone adatoms": "all 3 methods agree"}, "changes_of_form": ["In rev-vdW-DF2 the flat cluster reacted with the surface."], "reacted_over_the_lowest_intact_in_r²SCAN+rVV10_eV": -0.34, "structures_in_r²SCAN+rVV10": {"surface_cell_ang": [[10.87, 0.0], [0.0, 10.87]], "flat": {"shape": "planar", "raised_atoms": 0, "distances_between_neighbours_ang": [3.08, 3.09, 3.16, 3.18, 3.21, 3.21, 3.26], "each_atom's_nearest_in_the_slab_ang": ["Si 2.81, Si 2.82", "H 2.17", "H 2.34", "H 2.17", "H 2.34"], "heights_over_the_clean_slab's_highest_atom_but_H_ang": [2.17, 1.93, 2.98, 1.97, 2.98], "largest_move_of_a_slab_atom_but_H_ang": 0.16, "bader_charge_e": 1.05, "atoms'_Hirshfeld_moments_muB": [0.3, 0.0, 0.2, 0.0, 0.2], "moment_of_the_cell_muB": 1.0, "highest_filled_and_lowest_empty_level_on_the_mesh_from_the_vacuum_eV": [-3.79, -3.39], "binding_within_the_cluster_lifted_off_and_frozen_eV": 6.52, "binding_of_that_frozen_cluster_to_the_slab_eV": 1.59, "distance_to_its_periodic_image_ang": 5.9, "atoms_from_its_middle_ang": ["In -0.66 -0.67 -0.24", "In -3.01 1.46 -0.48", "In -0.07 2.24 0.57", "In 1.48 -2.99 -0.44", "In 2.26 -0.05 0.58"], "nearest_slab_atoms_ang": ["H 2.41 -1.29 -1.40", "H -1.29 2.41 -1.41", "Si -0.67 1.19 -2.35", "Si 1.21 -0.69 -2.35", "H 4.16 1.67 -1.02", "H -3.84 -1.41 -1.00", "H 1.69 4.14 -1.02", "H -1.39 -3.86 -1.00", "H -3.96 4.45 -1.02", "H 4.47 -3.98 -1.02", "Si -2.46 0.18 -3.54", "Si 0.19 -2.48 -3.54"]}, "heaped": {"shape": "three-dimensional", "raised_atoms": 3, "distances_between_neighbours_ang": [2.89, 2.9, 2.94, 2.94, 3.01, 3.35, 3.42, 3.42], "each_atom's_nearest_in_the_slab_ang": ["H 2.75, H 2.79, H 3.15", "H 2.58", "H 3.69", "H 3.69", "H 2.75, H 2.79, H 3.15"], "heights_over_the_clean_slab's_highest_atom_but_H_ang": [1.41, 3.97, 4.27, 4.26, 1.4], "largest_move_of_a_slab_atom_but_H_ang": 0.08, "bader_charge_e": 0.39, "atoms'_Hirshfeld_moments_muB": [0.0, 0.4, 0.2, 0.2, 0.0], "moment_of_the_cell_muB": 1.0, "highest_filled_and_lowest_empty_level_on_the_mesh_from_the_vacuum_eV": [-4.33, -3.66], "binding_within_the_cluster_lifted_off_and_frozen_eV": 6.96, "binding_of_that_frozen_cluster_to_the_slab_eV": 1.21, "distance_to_its_periodic_image_ang": 8.0, "atoms_from_its_middle_ang": ["In -1.01 -1.12 -1.66", "In -1.14 1.14 0.91", "In -0.67 -1.70 1.21", "In 1.71 0.67 1.20", "In 1.11 1.01 -1.66"], "nearest_slab_atoms_ang": ["H -1.58 1.57 -1.60", "H 1.71 -1.72 -1.61", "H -4.16 -1.33 -1.66", "H 1.32 4.15 -1.66", "H -1.14 -4.35 -1.66", "H 4.35 1.13 -1.66", "Si 0.02 2.68 -4.26", "Si -2.69 -0.03 -4.26", "Si 2.88 -0.17 -4.25", "Si 0.17 -2.88 -4.25", "Si -1.83 1.82 -3.08"]}, "reacted": {"shape": "planar", "distances_between_neighbours_ang": [2.95, 2.96, 3.08, 3.1, 3.17, 3.17, 3.71], "each_atom's_nearest_in_the_slab_ang": ["H 2.25", "H 2.13", "H 2.23", "Si 3.02, Si 3.05, H 3.06, H 3.10, H 3.20", "H 2.04"], "heights_over_the_clean_slab's_highest_atom_but_H_ang": [2.05, 2.94, 3.42, 1.42, 2.86], "slab_bonds_parted": {"H–Si": 1}, "largest_move_of_a_slab_atom_but_H_ang": 0.23, "bader_charge_e": 1.17, "atoms'_Hirshfeld_moments_muB": [0.1, 0.2, 0.2, 0.2, 0.1], "moment_of_the_cell_muB": 1.0, "highest_filled_and_lowest_empty_level_on_the_mesh_from_the_vacuum_eV": [-4.0, -3.5], "distance_to_its_periodic_image_ang": 6.4, "atoms_from_its_middle_ang": ["In 2.47 -0.27 -0.48", "In 0.55 1.81 0.40", "In -2.58 1.95 0.88", "In 0.66 -2.68 -1.12", "In -1.11 -0.81 0.32"], "nearest_slab_atoms_ang": ["H 0.75 -0.24 0.96", "H -2.15 2.31 -1.28", "Si 0.18 0.05 -2.31", "H 3.45 2.49 -1.20", "Si -0.73 -1.77 -3.67", "H -2.34 -3.27 -1.20", "H 3.66 -3.47 -1.10", "H 0.83 4.79 -1.13"]}}, "lone_adatom": {"binding_against_the_free_atom_eV": {"r²SCAN+rVV10": 1.1, "PBEsol": 1.45, "rev-vdW-DF2": 1.1}, "in_r²SCAN+rVV10": {"each_atom's_nearest_in_the_slab_ang": ["H 2.89, H 2.89, H 2.89, H 2.90, Si 3.17, Si 3.18"], "heights_over_the_clean_slab's_highest_atom_but_H_ang": [1.3], "largest_move_of_a_slab_atom_but_H_ang": 0.06, "bader_charge_e": 0.46, "atoms'_Hirshfeld_moments_muB": [0.3], "moment_of_the_cell_muB": 1.0, "highest_filled_and_lowest_empty_level_on_the_mesh_from_the_vacuum_eV": [-3.53, -3.39]}}, "free_atom's_unpaired_electrons": {"r²SCAN+rVV10": 1.0, "PBEsol": 1.0, "rev-vdW-DF2": 1.0, "HSE06+D3(BJ)": 1.0}, "clean_slab_in_r²SCAN+rVV10": {"band_edges_from_the_vacuum_on_a_2x2_mesh_through_Gamma_eV": [-5.19, -3.77]}, "other_runs": "Those of the lone adatom, the clean slab and the other references are in this pair's record of two atoms, and each smaller cluster's in its own.", "notes_on_the_results": {"doubts": ["With 5 In a learned potential gave a lower structure that came too near its periodic image, such as an endless chain, so a larger cell may hold a lower and longer shape.", "With 2, 3, 4 and 5 In a reacted structure lies lower in r²SCAN+rVV10, so the intact ones that the energies use are only metastable.", "The program questioned the state or energy of the lone adatom in HSE06+D3(BJ) (dispersion_reference_change) and the flat cluster of 4 in HSE06+D3(BJ) (dispersion_reference_change)."]}, "run_times": ["relaxations with a learned potential, and not DFT, 5 runs (85 atoms): 1 to 19 s each on one shared H100.", "search for a cluster's structures on the learned potential PET-MAD-S v1.6.0 (85 atoms): 355 s on 8 vCPUs (Intel Xeon).", "search for a cluster's structures on the learned potential PET-OMat-S v1.0.0 (85 atoms): 316 s on 8 vCPUs (Intel Xeon).", "r²SCAN+rVV10 points of a first look at a cluster, in the DFT code, 8 runs (85 atoms): 63 to 114 s each on 8 vCPUs (AMD EPYC, AMD EPYC 9755, Intel Xeon).", "r²SCAN+rVV10 points of a first look at a cluster (first steps chosen on PET-MAD-S v1.6.0, corrected to them), in the DFT code, 7 runs (85 atoms): 86 to 203 s each on 8 vCPUs (AMD EPYC, AMD EPYC 9755, Intel Xeon).", "r²SCAN+rVV10 points of a first look at a cluster (first steps chosen on PET-OMat-S v1.0.0, corrected to them), in the DFT code, 7 runs (85 atoms): 89 to 143 s each on 8 vCPUs (AMD EPYC, AMD EPYC 9755).", "r²SCAN+rVV10 points that relax a cluster, in the DFT code, 3 runs (85 atoms): 33 to 49 s each on 8 vCPUs (AMD EPYC).", "r²SCAN+rVV10 points that relax a cluster (first steps chosen on PET-OMat-S v1.0.0, corrected to them), in the DFT code, 2 runs (85 atoms): 77 to 253 s each on 8 vCPUs (AMD EPYC).", "r²SCAN+rVV10 points that relax a cluster (first steps chosen on PET-MAD-S v1.6.0, corrected to them), in the DFT code, 2 runs (85 atoms): 85 to 127 s each on 8 vCPUs (AMD EPYC, Intel Xeon).", "r²SCAN+rVV10 points that relax a cluster, with the search for lower states, in the DFT code, 3 runs (85 atoms): 245 to 423 s each on 16 vCPUs (AMD EPYC, Intel Xeon).", "r²SCAN+rVV10 points that relax a cluster, with the search for lower states (first steps chosen on PET-OMat-S v1.0.0, corrected to them), in the DFT code (85 atoms): 427 s on 16 vCPUs (AMD EPYC).", "PBEsol points that relax a cluster, with the search for lower states, in the DFT code, 2 runs (85 atoms): 149 to 214 s each on 16 vCPUs (AMD EPYC).", "rev-vdW-DF2 points that relax a cluster, with the search for lower states, in the DFT code, 2 runs (85 atoms): 289 to 520 s each on 16 vCPUs (AMD EPYC, Intel Xeon).", "r²SCAN+rVV10 single points of a cluster lifted off its slab, with the search for lower states, in the DFT code, 2 runs (5 atoms): 55 to 477 s each on 8 vCPUs (AMD EPYC, Intel Xeon)."]}